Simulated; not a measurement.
{"series": "Si at the Σ5 (310)[001] symmetric tilt boundary of bcc metals", "what_changes": "the host", "about": "These values are gathered from the members' own records, and the series may have further members that aren't given here. A pair of members is compared in the methods that have both. The methods disagree on it if two put it in opposite orders, each by more than any stated margin, and it's otherwise too close to tell if one is within that margin. Signs are counted likewise. A percentage is null where the mean size is within the margin. Agreement between methods doesn't show that they're right.", "quantities": [{"quantity": "segregation energy, in eV: the guest's lowest form at the boundary less its lowest in the bulk, so negative where it's bound", "methods_and_checks": ["r²SCAN relaxations, from a learned potential's search, with the other methods as single points on those structures, scaled to their own lattices. They're at 0 K, with one guest in a small periodic cell. In our tests on 14 cases in metals, twice the area moved the lowest segregation energy by 0.04 eV on average (6% of the mean size, and at most 0.20 eV), and the change in the work of separation by 0.05 eV on average (5% of the mean size, and at most 0.39 eV). Harder searches on other potentials found a form over 0.05 eV lower, in the bulk or at the boundary, in none of 40 random cases, and on the faces in 1 of 40. This sort missed its lab check, of segregation energies in metals. Differences between guests' enthalpies in one metal were off by 0.43 eV, or 139% of their measured size. The median of three of our higher-energy boundaries stood for a polycrystal. Ours is the lowest site's energy at 0 K, while a measurement is made hot, and averages over many sites."], "members": [{"member": "Mo", "r²SCAN": -0.58, "PBEsol": -0.48, "RPBE": -0.53}, {"member": "Ta", "r²SCAN": -1.18, "PBEsol": -1.23, "RPBE": -1.17}, {"member": "W", "r²SCAN": -1.14, "PBEsol": -0.95, "RPBE": -1.05}], "agreement": {"margin": 0.05, "all methods": {"on_each_member's_sign": {"agree": 3, "disagree": 0}, "on_each_pair's_order": {"agree": 2, "disagree": 0, "too_close_to_tell": 1}}, "PBEsol against r²SCAN": {"on_each_member's_sign": {"agree": 3, "disagree": 0}, "on_each_pair's_order": {"agree": 2, "disagree": 0, "too_close_to_tell": 1}, "mean_difference": 0.08, "mean_absolute_difference_as_percent_of_the_mean_size": 11.7, "mean_absolute_difference_in_changes_between_members_as_percent_of_their_mean_size": 40.0}, "RPBE against r²SCAN": {"on_each_member's_sign": {"agree": 3, "disagree": 0}, "on_each_pair's_order": {"agree": 2, "disagree": 0, "too_close_to_tell": 1}, "mean_difference": 0.05, "mean_absolute_difference_as_percent_of_the_mean_size": 5.2, "mean_absolute_difference_in_changes_between_members_as_percent_of_their_mean_size": 13.3}}}, {"quantity": "change in the ideal work of separation, in eV for each guest, when the boundary is parted into two free faces, with the guest in its lowest form on or just under either face", "methods_and_checks": ["r²SCAN relaxations, from a learned potential's search, with the other methods as single points on those structures, scaled to their own lattices. They're at 0 K, with one guest in a small periodic cell. In our tests on 14 cases in metals, twice the area moved the lowest segregation energy by 0.04 eV on average (6% of the mean size, and at most 0.20 eV), and the change in the work of separation by 0.05 eV on average (5% of the mean size, and at most 0.39 eV). Harder searches on other potentials found a form over 0.05 eV lower, in the bulk or at the boundary, in none of 40 random cases, and on the faces in 1 of 40. This sort passed its lab check, of the sign of a guest's effect on cohesion in metals. Most of those measurements are loose, and the size of the change is unchecked."], "members": [{"member": "Mo", "r²SCAN": -1.02, "PBEsol": -0.95, "RPBE": -0.95}, {"member": "Ta", "note": "In r²SCAN, on the faces, the cell without the guest is magnetic, which may be an artefact. ", "r²SCAN": -0.72, "PBEsol": -0.55, "RPBE": -0.63}, {"member": "W", "r²SCAN": -1.63, "PBEsol": -1.55, "RPBE": -1.5}], "agreement": {"margin": 0.05, "all methods": {"on_each_member's_sign": {"agree": 3, "disagree": 0}, "on_each_pair's_order": {"agree": 3, "disagree": 0}}, "PBEsol against r²SCAN": {"on_each_member's_sign": {"agree": 3, "disagree": 0}, "on_each_pair's_order": {"agree": 3, "disagree": 0}, "mean_difference": 0.107, "mean_absolute_difference_as_percent_of_the_mean_size": 9.5, "mean_absolute_difference_in_changes_between_members_as_percent_of_their_mean_size": 11.0}, "RPBE against r²SCAN": {"on_each_member's_sign": {"agree": 3, "disagree": 0}, "on_each_pair's_order": {"agree": 3, "disagree": 0}, "mean_difference": 0.0967, "mean_absolute_difference_as_percent_of_the_mean_size": 8.6, "mean_absolute_difference_in_changes_between_members_as_percent_of_their_mean_size": 6.6}}}]}